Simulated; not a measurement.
{"series": "Adsorption of the hydrides of Ge, As, Se and Br on bare amorphous InGaZnO₄", "what_changes": "the element", "about": "These values are gathered from the members' own records, and the series may have further members that aren't given here. A pair of members is compared in the methods that have both. The methods disagree on it if two put it in opposite orders, each by more than any stated margin, and it's otherwise too close to tell if one is within that margin. Signs are counted likewise. A percentage is null where the mean size is within the margin. Agreement between methods doesn't show that they're right.", "quantities": [{"quantity": "adsorption energy, in eV", "methods_and_checks": ["Plane-wave PAW DFT, with one adsorbate in a periodic slab's cell. A learned potential proposed the poses, r²SCAN+rVV10 relaxed the best, and the other functionals took its lowest structure, which they relaxed again on metals and left as it was elsewhere, so another form may be lower in them. Each value is for the lowest structure found in which the adsorbate stays whole, counted from the clean slab and the free adsorbate, and is negative for binding. A member that reacted in every start, or in effect in its lowest structure, is missing. Reactions weren't searched for and no barrier was calculated, so a member with no remark on a lower product may be only metastable too. Members can also differ in their cell, as each one's coverage shows, and unlike surfaces in their slab's thickness and in how fully they're ended."], "members": [{"member": "GeH4", "note": "0.9 per nm²; H partly bonded to the surface's Zn at 1.85 Å; its class is unchecked against measurements", "r²SCAN+rVV10": -0.64, "rev-vdW-DF2": -0.51, "RPBE-D3": -0.55, "HSE06-D3": -0.66, "ωB97M-V": -0.6}, {"member": "AsH3", "note": "0.9 per nm²; As bonded to the surface's Zn at 2.49 Å; its class is unchecked against measurements", "r²SCAN+rVV10": -1.0, "rev-vdW-DF2": -0.83, "RPBE-D3": -0.87, "HSE06-D3": -1.06, "ωB97M-V": -0.97}], "agreement": {"margin": 0.05, "all methods": {"on_each_member's_sign": {"agree": 2, "disagree": 0}, "on_each_pair's_order": {"agree": 1, "disagree": 0}}, "rev-vdW-DF2 against r²SCAN+rVV10": {"on_each_member's_sign": {"agree": 2, "disagree": 0}, "on_each_pair's_order": {"agree": 1, "disagree": 0}, "mean_difference": 0.15, "mean_absolute_difference_as_percent_of_the_mean_size": 18.3, "mean_absolute_difference_in_changes_between_members_as_percent_of_their_mean_size": 11.1}, "RPBE-D3 against r²SCAN+rVV10": {"on_each_member's_sign": {"agree": 2, "disagree": 0}, "on_each_pair's_order": {"agree": 1, "disagree": 0}, "mean_difference": 0.11, "mean_absolute_difference_as_percent_of_the_mean_size": 13.4, "mean_absolute_difference_in_changes_between_members_as_percent_of_their_mean_size": 11.1}, "HSE06-D3 against r²SCAN+rVV10": {"on_each_member's_sign": {"agree": 2, "disagree": 0}, "on_each_pair's_order": {"agree": 1, "disagree": 0}, "mean_difference": -0.04, "mean_absolute_difference_as_percent_of_the_mean_size": 4.9, "mean_absolute_difference_in_changes_between_members_as_percent_of_their_mean_size": 11.1}, "ωB97M-V against r²SCAN+rVV10": {"on_each_member's_sign": {"agree": 2, "disagree": 0}, "on_each_pair's_order": {"agree": 1, "disagree": 0}, "mean_difference": 0.035, "mean_absolute_difference_as_percent_of_the_mean_size": 4.3, "mean_absolute_difference_in_changes_between_members_as_percent_of_their_mean_size": 2.8}}}]}